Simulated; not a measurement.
{"property": "local vibrational modes of a defect", "host": "α-quartz SiO₂", "formula": "SiO2", "defect": "As on a site of Si paired with C on a site of Si", "symbol": "As_Si–C_Si", "charge": "+1", "space_group_of_the_host": "P3_221", "series": ["Local modes of C on a site of Si paired with another defect, in α-quartz SiO₂", "Local modes of As_Si–C_Si in α-quartz SiO₂, by charge", "Local modes of As_Si–C_Si(+1) across hosts"], "method": "Every value is calculated by DFT, and not measured, in the plane-wave PAW program VASP 6.6.1, and is in the meta-GGA r²SCAN unless it's under another method's name. The cell has 72 sites, on the lattice of r²SCAN in our DFT code, with one mean-value k-point, a cutoff of 500 eV and the PAW files As_GW, C_GW_new, O_GW_new and Si. Its charge has a uniform background, and its forces no correction for that. Each run began with a rough one in PBEsol, from neutral atoms, whose mismatch in charge can set off a BRMIX warning there. The form and spin that it starts from were the lowest at this charge in HSE06, in a search of many sites, shapes and spins in our DFT code, on an earlier build, in which this charge is stable for some Fermi levels. That leaves out states whose carrier spreads into the host's bands. Such a search misses a lower form in about 4% of cases. r²SCAN relaxed that start, and moved the light atom (C#1) by ±0.02 Å along three axes. The other force constants began as the perfect supercell's in r²SCAN, with guessed springs for new bonds. Those that a local mode needs were then calculated, by further moves along it, until at least 95% of it lay along calculated moves. That analysis is by our own code. To compare methods, the screened hybrid HSE06 and the GGAs PBEsol and RPBE were each set to relax the defect in that cell, and to move it there along the highest of those modes, up to three (only the highest of a degenerate set), allowing for a small change in their shape. All keep that one lattice. Each method's own would change its values. There is no dispersion term, spin–orbit coupling, temperature or zero-point expansion of the lattice.", "lab_check": "For modes of heavier atoms, r²SCAN passed a check against 45 measured lines in semiconductors, with none in an oxide. It found no mode for one. Its harmonic values of the rest were 2.0% off on average and 9% at worst, and its changes between defects in one host were 8% off, with the right sign in 269 of the 270 that were over 3%. HSE06 was about 2% off, and PBEsol and RPBE 3 to 4% too low. Over both H and heavier atoms, 45 isotope shifts were 4.6% off. Most of the measured lines were read in abstracts, reviews and tables, and no mode in a gap of the host's bands was among them.", "known_error": "In 95 defects in oxides, nitrides and other crystals with wide gaps, a cell of about twice this size changed local modes by 0.5% on average and 2.6% at most, but for one that relaxed otherwise. A 2×2×2 k-mesh changed those of about 120 defects by 0.2% on average and 3% at most. Harder PAW files at 950 eV changed 115 defects' modes by 0.5% on average and 7% at most. Moving every atom changed three defects' by at most 0.2%. A mode near a band's edge can count as local in one cell and not in another, and one can be missed if it's weakly localised, above all in a gap, or if it lies mostly on a displaced neighbour. Under 1,000 cm⁻¹ HSE06's values, which come from its forces, are now and then rough. ", "definitions": "A local mode here lies outside the perfect crystal's phonon bands (over 1% above their top, or in a gap and 2.5% clear of them), and has at least 30% of its kinetic energy on the light atoms and their neighbours. The defect's other atoms may have modes of their own, which are given apart, and only where they were calculated and lie over 2% above the bands. The point group is that of the atoms within about 3 Å of the defect, to 0.05 Å. Modes that it makes degenerate are given as one, at their mean, since the cell's shape and its k-points can split them, and can lower the point group too. Wavenumbers are harmonic unless they're called anharmonic, and are for each element's commonest isotope. Whether a mode shows in infrared absorption or Raman scattering isn't calculated. A light atom's force constants and own wavenumbers are with every other atom held, along its three principal axes, and aren't lines of a spectrum. Its quartiles are those of the wavenumbers among which its kinetic energy along that axis is shared once all atoms move. Inside the host's bands these are rough, since they rest mostly on the perfect crystal's force constants, and are no sharp lines. A small v is a vacancy.", "structure_in_r²SCAN": {"shape": "One As lies on a 4-fold site of Si, with 4 O at 1.62 to 1.72 Å. One C lies 0.70 Å from a 4-fold site of Si, with 3 O at 1.28 to 1.29 Å. Those two atoms are 3.67 Å apart.", "point_group": "C1", "atoms_Å": {"C#1": "0.000 0.000 0.000", "O#2": "0.971 -0.046 -0.831", "O#3": "-0.648 -1.087 0.207", "O#4": "-0.240 1.026 0.742", "As#5": "-2.894 0.429 -2.220"}, "largest_force_left_eV/Å": 0.007}, "electrons_in_r²SCAN": {"net_spin_μB": 0, "least_gap_within_one_spin_at_the_k_point_eV": 5.34, "energies_of_other_net_spins_above_it_unrelaxed_eV": {"2 μB": 5.45}}, "top_of_the_host's_phonon_bands_in_r²SCAN": "1226 cm⁻¹, from the force constants of a perfect cell of 144 sites. Those lack the long-range field of the longest longitudinal optical waves, which may lie higher, or in a gap. Without that field a gap among the optical bands can also close, and a mode in it then isn't listed.", "local_modes": [{"r²SCAN_wavenumber_cm⁻¹": 1515, "degeneracy": 1, "lies": "24% above the host's phonon bands", "shares_of_its_kinetic_energy": {"C#1": 0.67, "O#2": 0.19, "O#3": 0.09}, "moves_for_a_longest_of_1": {"C#1": "-0.74 -0.30 0.60", "O#2": "0.33 0.02 -0.32", "O#3": "0.17 0.24 -0.09", "O#4": "0.05 -0.03 -0.07"}, "changes_of_bonds_with_those_moves": {"C#1–O#2": 1.4, "C#1–O#3": -1.03, "C#1–O#4": -0.31}, "direction_of_C#1's_move": "53° from the c axis", "isotopes_in_r²SCAN": [{"change": "¹³C in place of ¹²C at C#1", "wavenumber_cm⁻¹": 1475, "shift_cm⁻¹": -39.3}, {"change": "¹⁸O in place of ¹⁶O at O#2", "wavenumber_cm⁻¹": 1502, "shift_cm⁻¹": -12.4}], "by_method_cm⁻¹": {"r²SCAN": 1515, "HSE06": 1556, "PBEsol": 1492, "RPBE": 1455, "r²SCAN on a shifted 2×2×2 k-mesh": 1517}, "methods'_range_as_%_of_their_mean": 6.7}, {"r²SCAN_wavenumber_cm⁻¹": 1488, "degeneracy": 1, "lies": "21% above the host's phonon bands", "shares_of_its_kinetic_energy": {"C#1": 0.66, "O#4": 0.14, "O#3": 0.11, "O#2": 0.04}, "moves_for_a_longest_of_1": {"C#1": "0.01 -0.90 -0.43", "O#2": "-0.14 0.03 0.15", "O#3": "0.17 0.30 -0.05", "O#4": "-0.03 0.34 0.22"}, "changes_of_bonds_with_those_moves": {"C#1–O#2": -0.52, "C#1–O#3": -1.04, "C#1–O#4": 1.37}, "direction_of_C#1's_move": "65° from the c axis", "isotopes_in_r²SCAN": [{"change": "¹³C in place of ¹²C at C#1", "wavenumber_cm⁻¹": 1450, "shift_cm⁻¹": -38.2}], "by_method_cm⁻¹": {"r²SCAN": 1488, "HSE06": 1533, "PBEsol": 1467, "RPBE": 1430, "r²SCAN on a shifted 2×2×2 k-mesh": 1490}, "methods'_range_as_%_of_their_mean": 6.9}], "light_atoms_in_r²SCAN": [{"atom": "C#1", "neighbours_Å": {"O#2": 1.279, "O#3": 1.282, "O#4": 1.289}, "principal_axes": [{"axis": "0.74 0.42 -0.53", "force_constant_eV/Å²": 74.9, "own_wavenumber_cm⁻¹": 1303, "quartiles_cm⁻¹": [790, 1510, 1510]}, {"axis": "-0.12 0.85 0.51", "force_constant_eV/Å²": 71.2, "own_wavenumber_cm⁻¹": 1270, "quartiles_cm⁻¹": [860, 1490, 1490]}, {"axis": "-0.67 0.31 -0.68", "force_constant_eV/Å²": 16.1, "own_wavenumber_cm⁻¹": 604, "quartiles_cm⁻¹": [450, 670, 670]}]}], "bonds_by_method_Å": {"mean from C#1 to O#2, O#3 and O#4": {"r²SCAN": 1.283, "HSE06": 1.277, "PBEsol": 1.29, "RPBE": 1.298, "r²SCAN on a shifted 2×2×2 k-mesh": 1.283}}, "host_crystal": {"primitive_cell_Å": ["4.9192 0.0000 0.0000", "-2.4596 4.2602 0.0000", "0.0000 0.0000 5.4160"], "supercell_matrices": {"72 sites": [[-1, -2, -1], [1, 2, -1], [2, 0, -1]]}}, "run_times": ["r²SCAN relaxation, force constants and local modes, in VASP, in the small cell (72 atoms): 2,743 s on 16 vCPUs (AMD EPYC).", "HSE06 relaxation and displacements, in VASP, in the small cell (72 atoms): 2,978 s on 16 vCPUs (AMD EPYC).", "PBEsol relaxation and displacements, in VASP, in the small cell (72 atoms): 324 s on 16 vCPUs (Intel Xeon).", "RPBE relaxation and displacements, in VASP, in the small cell (72 atoms): 350 s on 16 vCPUs (AMD EPYC).", "r²SCAN relaxation and displacements, in VASP, in the small cell, on a 2×2×2 k-mesh (72 atoms): 909 s on 16 vCPUs (AMD EPYC).", "r²SCAN single point at another spin, in VASP, in the small cell (72 atoms): 179 s on 16 vCPUs (Intel Xeon)."]}